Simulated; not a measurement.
{"step": "SiClCH3* → SiCH3* + Cl*", "face": "Mo₅Si₃(110)", "method": "r²SCAN+rVV10 single points in two plane-wave PAW programs, our DFT code and VASP 6.6.1 (at 600 eV, mostly on its GW or hard potentials, with real-space projectors and from a rough start in RPBE), on a saddle and the minima on its two sides, as rev-vdW-DF2 made them from a learned potential's path. They share the slab of 54 atoms, the k-mesh and the smearing. Both values are without spin, so that they can be compared. rev-vdW-DF2 found no moment at the saddle, though r²SCAN may have a lower, magnetic state. The minima needn't be the lowest states of the reactants and products, and a star marks what is adsorbed. This tests the programs, and says nothing of the functional's own error.", "bonded": {"before": "Si to 2 Mo", "top": "Si to 2 Mo; Cl to 1 Si", "after": "Si to 2 Mo and 1 Si; Cl to 2 Mo"}, "top_above_the_minimum_before_it_eV": {"our DFT code": 0.799, "VASP": 0.813, "difference": "0.014 eV, 1.7% of their mean size"}, "top_above_the_minimum_after_it_eV": {"our DFT code": 1.215, "VASP": 1.229, "difference": "0.014 eV, 1.1% of their mean size"}, "run_times": ["r²SCAN+rVV10 single point on a slab in our DFT code, with a search for lower electronic states, 3 runs (60 atoms): 113 to 180 s each on 16 vCPUs (AMD EPYC, Intel Xeon)."]}